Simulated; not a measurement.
{"formula": "K5BaZrAs4", "space_group": "Cc", "property": "orbital make-up of the electronic states", "method": {"name": "r²SCAN+rVV10, with Löwdin's projections of the states", "program": "our DFT code", "known_error": "In our tests on 61 crystals, our DFT code and VASP agreed within 0.05 eV on a centre and 1 point on a share nine times in ten, but another choice of orbitals often changes a share by 10 to 60% of itself, and typically moves a centre by 0.1 eV, or by 0.3 for an early metal's d and 0.7 for a metal's p."}, "notes": ["Our DFT code projects the states on free atoms' orbitals, made orthogonal by Löwdin's method, and our own script averages over energy, so counts and shares are approximate.", "A shell's centre is the mean energy of the middle 80% of its filled states, over all its element's atoms, and its marks are the means around their 10% and 90% points. Its count includes its share of the bonds, so a formally empty shell has one too.", "Energies are from the Fermi level, and states are counted down to −17 eV. A shell may have gaps between its marks, so its centre is a mean and needn't be a level. Weight in a distant band can pull a mark far out, and the centre too.", "Densities of states are of both spins, and are converged to about 5%, except beside narrow peaks and in dips. Those at the Fermi level are averaged over about 0.1 eV, so beside a steep edge they take in its tail.", "The empty d shell of K isn't projected on, though those of Ca, Sr and Ba are. So the other atoms' figures take in part of that weight, and can read up to about a fifth higher than they would beside one of those three.", "The rest of the states lies in shells that aren't named, such as most elements' outer s, or in no orbital, as between the atoms. Most metals' empty p shells aren't projected on, so their neighbours' counts and shares take in part of that weight.", "The empty d shell of Ba is projected on for the shares, and not for the counts.", "The d shell of Ba is wide enough to take in part of the neighbours' states, so its weight at the Fermi level can be too high.", "These states are calculated without spin–orbit coupling, which would split Ba 5p."], "caution": "The crystal's structure or ground state is in some doubt; see the notes after the results.", "structure": {"cell": {"a": 10.512, "b": 18.226, "c": 8.114, "beta": 91.23}, "sites": [["K", "4a", 0, 0.031, 0], ["K", "4a", 0.0028, 0.3634, 0.3211], ["K", "4a", 0.2202, 0.4302, 0.7936], ["K", "4a", 0.2877, 0.0684, 0.3354], ["K", "4a", 0.2931, 0.2641, 0.4971], ["Ba", "4a", 0.2035, 0.2345, 0.0013], ["Zr", "4a", 0.0029, 0.1658, 0.606], ["As", "4a", -0.0037, 0.3018, 0.7116], ["As", "4a", 0.0041, 0.1731, 0.286], ["As", "4a", 0.2052, 0.101, 0.7242], ["As", "4a", 0.292, 0.3981, 0.1921]], "relaxed_in": "r²SCAN+rVV10", "starting_structure": "a guess, made by putting other elements into another crystal's structure, and relaxing or resizing it with learned potentials"}, "values": {"filled_shells": {"K 3p": {"electrons_per_atom": 6.0, "centre_eV": -14.28, "lower_mark_eV": -14.5, "upper_mark_eV": -14.1}, "Ba 5p": {"electrons_per_atom": 6.0, "centre_eV": -13.13, "lower_mark_eV": -13.2, "upper_mark_eV": -12.9}, "Zr 4d": {"electrons_per_atom": 2.9, "centre_eV": null, "lower_mark_eV": null, "upper_mark_eV": -0.8}, "As 4s": {"electrons_per_atom": 1.7, "centre_eV": -9.07, "lower_mark_eV": -9.4, "upper_mark_eV": -8.8}, "As 4p": {"electrons_per_atom": 4.4, "centre_eV": -0.94, "lower_mark_eV": -1.7, "upper_mark_eV": -0.2}}, "states_at_the_fermi_level_per_eV_per_atom": 0.68, "mean_states_per_eV_per_atom_in_ranges_from_the_fermi_level": {"−1.5 to 0 eV": 1.1, "−0.3 to 0 eV": 0.78, "0 to 0.3 eV": 0.3, "0 to 1.5 eV": 0.061}, "shares_at_the_fermi_level_percent": {"As 4p": 89, "Ba 5d": 3, "Zr 4d": 1, "the rest": 7}, "states_at_the_fermi_level_per_eV_per_atom_of_its_element": {"Ba 5d": 0.23, "Zr 4d": 0.059, "As 4s": 0.002, "As 4p": 1.67}}, "ground_state": {"method": "r²SCAN+rVV10", "program": "our DFT code", "energy_above_hull_meV_per_atom": 23, "magnetic_order": "ferromagnetic", "kind_of_order_is_decided_in_this_method": false}, "notes_on_the_results": {"notes": ["Part of Zr 4d lies far down, among the s bands, which pull its lower mark down to −5.6 eV, and can pull its centre too, which comes out at −1.27 eV, so neither is given as a value.", "Within 1.5 eV of the Fermi level the density of states, per eV and atom and averaged over about 0.1 eV, is highest (1.90) at −0.90 eV. It stays above half of that from −1.13 to −0.63 eV. Unaveraged, it is under 0.002, as in a gap or a very light band, from about +0.18 to +1.63 eV.", "The remaining notes are on the crystal's structure and ground state.", "The magnetic order is undecided, since a rougher run with opposed spins, which are slight within the atomic spheres, ended near or below parallel spins and wasn't followed up. DFT often gives a metal weak moments that the real one lacks, so this one's may not be real.", "The ground state's Fermi level lies about 0.1 eV below a gap of about 1.5 eV, with 2 holes between them for every 22 atoms."]}, "run_times": {"this_property": ["Our DFT code, r²SCAN+rVV10 single point with density of states, 2 runs (22 atoms, 80 k-points, 8×8×8 k-mesh for the density of states, spin-polarised): 16 to 29 min each on 16 vCPUs (Intel Xeon).", "Of these, the runs added for the analysis of the shells (methods run: r²SCAN+rVV10) used 7.8 vCPU-hours.", "Of these, the runs added for the analysis of the Fermi level (methods run: r²SCAN+rVV10) used 4.3 vCPU-hours.", "A calculation may also rest on runs that weren't added for it."]}}